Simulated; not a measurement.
{"formula": "FrV5Te8", "space_group": "C2/m", "property": "magnetic ground state among collinear orders", "method": {"name": "r²SCAN+rVV10", "program": "dft", "known_error": "On metals of V to Ni other than oxides and halides in our tests, it told rightly whether a magnet has a net moment or is an antiferromagnet in 82 of 96, made strong magnets' net moments 14% too large on average, and gave moments to 13 of 22 that have no magnetic order."}, "notes": ["The moments are spins alone, and a site's is that within a sphere whose radius is about 0.4 of its atom's shortest bond.", "A label such as V1 counts that element's sites, in the structure's order.", "The values with spin–orbit coupling rest on a further run, with no atom moved and the spins started along c. All the others leave it out.", "The polarisation is averaged over about 0.1 eV.", "Moments that are too large can reverse the polarisation's sign, as they do in iron.", "Nearly all the compounds of Fr from which the hull is built are copies of like elements' compounds, so a missing competing phase is likelier than usual.", "In our tests, without rVV10, r²SCAN made most magnetic metals' net moments too large, a few by over half. A weak moment can be several times too large, and even a large one may not be real.", "r²SCAN's large moments on V made several metals' volumes over 5% too large in our tests."], "caution": "Some of these results are doubtful; see the notes after them.", "values": {"magnetic_order": "ferromagnetic", "kind_of_order_is_decided_in_this_method": true, "net_moment_μB_per_formula_unit": 10.02, "magnetisation_T": 0.31, "site_moments_μB": {"V1": 2.03, "V2": 2.07, "V3": 2.1, "Te1": -0.13, "Te2": -0.16, "Te3": -0.14, "Te4": -0.18}, "spin_polarisation_at_fermi_level_percent": 93, "with_spin_orbit": {"sizes_of_spin_moments_μB": {"V": 2.09, "Te": 0.14}, "net_spin_moment_μB_per_formula_unit": 10.26}, "without_it_on_the_same_k_points": {"sizes_of_spin_moments_μB": {"V": 2.08, "Te": 0.15}, "net_spin_moment_μB_per_formula_unit": 10.06}, "list_of_orders": [{"order": "parallel spins", "energy_meV_per_magnetic_atom": 0}, {"order": "spins opposed in none of the V2–V3 pairs at 3.16 Å, none of the V1–V2 pairs at 3.68 Å, all of the V3–V3 pairs at 3.93 Å, none of the V2–V2 pairs at 4.37 Å and none of the V2–V3 pairs at 5.21 Å", "energy_meV_per_magnetic_atom": 20}, {"order": "spins opposed in none of the V2–V3 pairs at 3.16 Å, none of the V1–V2 pairs at 3.68 Å, none of the V3–V3 pairs at 3.93 Å, all of the V2–V2 pairs at 4.37 Å and all of the V2–V3 pairs at 5.21 Å", "energy_meV_per_magnetic_atom": 22}, {"order": "spins opposed in all of the V2–V3 pairs at 3.16 Å, none of the V1–V2 pairs at 3.68 Å, none of the V3–V3 pairs at 3.93 Å, all of the V2–V2 pairs at 4.37 Å and none of the V2–V3 pairs at 5.21 Å", "energy_meV_per_magnetic_atom": 45}]}, "structure": {"cell": {"a": 20.18, "b": 3.956, "c": 9.843, "beta": 103.7}, "sites": [["Fr", "2a", 0, 0, 0], ["V", "2d", 0, 0.5, 0.5], ["V", "4i", 0.1537, 0, 0.5016], ["V", "4i", 0.2048, 0, 0.8307], ["Te", "4i", 0.0697, 0, 0.6733], ["Te", "4i", 0.2588, 0, 0.3466], ["Te", "4i", 0.3319, 0, 0.0065], ["Te", "4i", 0.4092, 0, 0.6691]], "relaxed_in": "r²SCAN+rVV10", "starting_structure": "a guess, made by putting other elements into another crystal's structure, with its cell estimated from like compounds, by learned potentials and a fit to DFT's volumes"}, "ground_state": {"method": "r²SCAN+rVV10", "program": "dft", "energy_above_hull_meV_per_atom": 0}, "notes_on_the_results": {"notes": ["By their coarse meshes of k-points, the list's energies can be several meV off.", "This is the lowest state found from 30 collinear starts. The list's distances and energies, per V, are from rougher runs with fewer k-points, on the structure relaxed from parallel spins. With the two compared states relaxed and with the full k-points, the best other state of short period lies 19.5 meV per V higher. An order that turns over less often, as with two layers up and two down, or unevenly, as with one spin in four, lies closer to parallel spins, at +15.2 meV per V with the full k-points, but isn't counted as the best other state. The list leaves out further states, from +29 up.", "It isn't a half-metal: the minority spin has a gap of 0.61 eV, but the Fermi level lies 0.08 eV below it.", "Spin–orbit coupling takes the ground state's density of states at the Fermi level from 0.43 to 0.34 per eV per atom."]}}